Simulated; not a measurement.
{"formula": "Rb3VO3S", "space_group": "P2_1/m", "property": "effective masses", "method": {"name": "r²SCAN without spin–orbit coupling or phonons, as the bare bands' conductivity masses, averaged over each edge's carriers at 300 K", "program": "The DFT code and BoltzTraP2 26.3.1"}, "notes": ["A carrier's mass is the harmonic mean over directions.", "The distance to the next band is the least at one k-point, among the states within 0.1 eV of the edge.", "A density-of-states mass gives the effective density of states at 300 K, and can lie under the conductivity mass where a band isn't parabolic.", "Values are capped at 50 mₑ. A heavier mass is only rough, and the interpolation's noise can make it far too light.", "Coordinates of k are in the reciprocal axes of the conventional cell.", "The remaining notes are on the crystal's structure and ground state.", "In a chromate or an alkali metal's vanadate, the gap in r²SCAN can be too wide, as four were by 15 to 23% in our tests."], "caution": "Some of these results are doubtful; see the notes after them.", "structure": {"cell": {"a": 6.725, "b": 6.073, "c": 9.164, "beta": 101.48}, "sites": [["Rb", "2e", 0.1806, 0.25, 0.0312], ["Rb", "2e", 0.2449, 0.25, 0.509], ["Rb", "2e", 0.7072, 0.25, 0.2272], ["V", "2e", 0.8067, 0.25, 0.7076], ["O", "2e", 0.692, 0.25, 0.5262], ["O", "4f", 0.0466, 0.5234, 0.2521], ["S", "2e", 0.5729, 0.25, 0.8515]], "relaxed_in": "r²SCAN", "starting_structure": "a guess, made by putting other elements into another crystal's structure, and relaxing or resizing it with learned potentials"}, "values": {"electron_mass_mₑ": 5.5, "electron_masses_by_direction_mₑ": {"along b": 4.0, "at 19° from [10−1]": 5.5, "along [101]": 8.4}, "electron_density_of_states_mass_mₑ": 6.6, "effective_density_of_conduction_states_at_300_K_per_cm3": 4.3e+20, "conduction_bottom_at": "Γ", "distance_to_the_next_conduction_band_eV": 0.0, "hole_mass_mₑ": 16, "hole_masses_by_direction_mₑ": {"along b": 6.3, "at 21° from a": 48, "at 8° from [101]": "over 50"}, "hole_density_of_states_mass_mₑ": 13, "effective_density_of_valence_states_at_300_K_per_cm3": 1.2e+21, "valence_top_at": "zone-boundary point k = (0, 0, 0.5)", "distance_to_the_next_valence_band_eV": 0.0}, "ground_state": {"method": "r²SCAN", "program": "dft", "energy_above_hull_meV_per_atom": 0, "magnetic_order": "none"}, "notes_on_the_results": {"notes": ["The valence band comes within 0.02 eV of its top at Γ too.", "Holes, whose edge lies at the zone-boundary point k = (0, 0, 0.5): 6.26 mₑ along b, 47.7 at 21° from a and 89 at 8° from [101], with a harmonic mean of 15.6. Their band comes within 0.02 eV of that edge at Γ, where the gap counts as direct. Their density-of-states mass, with all bands and valleys, is 12.8 mₑ. At the edge's own wavevector, the next band lies 0.23 eV lower. Among the states within 0.1 eV of the edge, that vertical distance falls to zero."], "on_the_method": {"known_error": "We have no test on bands as narrow as its electrons' and holes', whose masses depend strongly on the functional, and whose real carriers often hop as small polarons."}}, "run_times": {"this_property": ["r²SCAN single point with band energies, 4 runs (16 atoms, 30 k-points): from 7 s (bands at 49 k-points) to 25 s (bands at 320 k-points) on 16 vCPUs, summing to 67 s.", "r²SCAN single point with band energies (16 atoms, 30 k-points, bands at 12 k-points): 10 s on 4 vCPUs (AMD EPYC).", "BoltzTraP2, band interpolation and Boltzmann transport (16 atoms, 8 bands, 295 irreducible k-points): 5 s on 4 vCPUs (Intel Xeon).", "Together these used 19 vCPU-minutes."]}}